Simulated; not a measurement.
{"material": "I4/mcm Mo₅Si₃(110) on Pmmn CrSBr(001)", "family": "metals on semiconductors and insulators", "design": {"substrate": "CrSBr", "film": "Mo5Si3", "fit": 1}, "method": "One abrupt interface between two stoichiometric slabs in vacuum, at 0 K, with the film strained to the substrate. Indices are on the axes of each space group's standard setting. Each crystal was relaxed beforehand in r²SCAN+rVV10 in VASP. The learned potential PET-MAD ranked its faces and endings, and with D3 chose the arrangement, and but for magnetic metals and some other magnets set the film's thinning and inner displacements and each slab's far face, which DFT holds as they are. r²SCAN+rVV10 in our DFT code (PAW, 480 eV, dipole correction) relaxed up to 6 Å on each side of the interface, and the same atoms of each slab alone, for up to three pairs of endings. The values are those of the pair with the highest work of separation less the cost of its two cuts, which is the potential's less what the bare slabs gain in DFT. Band edges are those of the unstrained bulk crystals in HSE06, plus any spin–orbit shift from r²SCAN in VASP, lined up by the atoms' potentials in each slab's middle, and followed to the interface along any field there.", "check_against_measurements": {"summary": "The barriers were compared with published measurements on 249 pairs, whatever face was measured and with a pair's two barriers related by its measured gap, and were 0.45 eV off for electrons and 0.53 for holes (root mean square), with the largest misses on wide gaps. Their differences between two substrates under one metal beat predicting none, though for electrons only narrowly without the gaps of over 5 eV, but those between two metals on one substrate didn't: they were 0.44 eV off against 0.38, though 70% of those measured at 0.2 eV or more had the right sign. The works were compared with those of 62 pairs, mostly from liquid drops on ceramics or glass and then raised by 28% (the median by which the solid metals' calculated surface energies exceed their liquids' measured surface tensions), and were 0.76 J/m² too high on average, most of all on nitrides, SiC and diamond, and their differences were worse than predicting none (1.04 against 0.54 J/m²). The dipole is unchecked. Where two metals' barriers were calculated to differ by 0.65 eV or more, the measured difference was typically a third of that, so a ranking of metals is the calculation's, and may not hold in real contacts. The 25 electron barriers that were calculated at 0.6 eV or less, with 1.5 eV or more for holes, were 0.5 eV too low on average. About a fifth of the library was added after this comparison: most of its magnets, ordered alloys and semimetals, every crystal of over 24 atoms, and those with Pr, Nd or a noble gas. Eleven electron barriers with those metals, seven of them Cr's, were then 0.77 eV off, or 0.43 without Cr on BN, which was 2.2 eV too low. Three more were stopped unfinished.", "properties": {"electron barrier": {"bar": "missed, with an error in a change of substrate of 0.63 eV, against a bar of 0.40 and 1.31 for predicting no change", "least_change_taken_as_resolved": "0.65 eV"}, "hole barrier": {"bar": "missed, with an error in a change of substrate of 0.80 eV, against a bar of 0.40 and 1.71 for predicting no change", "least_change_taken_as_resolved": "0.8 eV"}}, "failed": {"a barrier's change between two metals on one substrate": "an error of 0.44 eV, against a bar of 0.40 and 0.38 for predicting no change", "work of separation": "an error in a change of 1.04 J/m², against a bar of 0.45 and 0.54 for predicting no change"}}, "known_limit": "Against measurements of liquid metals on crystals with a gap, this method's works of separation did worse than predicting no change. They are those of ideal, clean faces, and can be many times the measured ones, above all on diamond, SiC and nitrides.", "warnings": ["HSE06 can miss a magnet's gap by over 1 eV. It makes those of iron(III)'s and chromium(III)'s oxides too wide, and those of manganese(II)'s compounds too narrow.", "Nothing tests how far the two crystals would react in time, or whether this interface could be grown. Other faces, endings or oxygen contents can give very different values."], "substrate": {"formula": "CrSBr", "space_group": "Pmmn", "lattice_lengths_A": [3.525, 4.746, 7.974], "face": "(001)", "cells_in_the_ending": 1, "outer_planes_before_relaxing": "Br, Cr at 1.8 Å, S at 2.2 Å", "on_the_relaxed_bare_face": "each element's outermost atom lies at a depth of 0.0 Å for Br, 1.8 Å for Cr and 2.2 Å for S", "hse06_gap_eV": 1.73, "r2scan_rvv10_gap_without_spin_orbit_coupling_eV": 0.89, "spin_orbit_coupling_included": true, "bare_ionisation_energy_eV": 6.88, "bare_electron_affinity_eV": 5.15}, "film": {"formula": "Mo5Si3", "space_group": "I4/mcm", "lattice_lengths_A": [9.634, 9.634, 4.892], "face": "(110)", "cells_in_the_ending": 1, "outer_planes_before_relaxing": "Mo₂Si, Mo₂ at 1.0 Å, Mo₂Si₂ at 2.4 Å", "on_the_relaxed_bare_face": "each element's outermost atom lies at a depth of 0.0 Å for Si and 0.2 Å for Mo", "note": "The lattice lengths are the unstrained crystal's, and the bare levels the strained film's.", "bare_work_function_eV": 4.57}, "fit": "2 cells of Mo₅Si₃(110) on 4 of CrSBr(001), with [1-11] along [100], in 66.9 Å² and 136 atoms; the film is strained by +3.5% and −3.0% in the plane and +0.3% along its normal", "values": {"electron_barrier_eV": 0.35, "hole_barrier_eV": 1.38, "work_of_separation_J_per_m2": 0.73, "shortest_distance_across_A": 2.69, "interface_dipole_eV": -0.93}, "standard_errors": {}, "definitions": {"electron_barrier_eV": "The substrate's conduction edge less the Fermi level.", "hole_barrier_eV": "The Fermi level less the substrate's valence edge.", "work_of_separation_J_per_m2": "The energy to part the interface into two relaxed slabs, with the film still strained.", "shortest_distance_across_A": "The shortest distance between an atom of the substrate and one of the film.", "interface_dipole_eV": "How far joining raises the film's levels against the substrate's, from where a common vacuum level puts them."}, "search": ["the learned potential PET-MAD, with D3's dispersion, relaxed 30 placings of 3 pairs of endings, and has a work of separation of 0.53 J/m² for this one", "CrSBr ends, before relaxing and in one cell of its face, in Br, Cr at 1.8 Å, S at 2.2 Å", "Mo₅Si₃ ends, before relaxing and in one cell of its face, in Mo₂Si, Mo₂ at 1.0 Å, Mo₂Si₂ at 2.4 Å", "the potential has no spin, and was given Al in place of Cr", "in the search, magnetic CrSBr kept its bulk's structure throughout"], "other_endings": ["in the same DFT with Mo₅Si₃ ending in Si, Mo₂Si at 1.0 Å, Mo₂ at 2.0 Å (the cut goes through a plane of Si₂, and leaves it partly filled, with Si), which ranks 0.39 J/m² behind: electron barrier 0.36 eV, hole barrier 1.37 eV, dipole −0.63 eV and work of separation 0.43 J/m², with a bare work function of 4.88 eV for Mo₅Si₃ and Mo–Br nearest across (its joined cell's furthest atom, of Si, moved 0.26 Å)", "in the same DFT with Mo₅Si₃ ending in Si₂, Mo₂Si at 1.0 Å, Mo₂ at 2.0 Å, which ranks 0.45 J/m² behind: electron barrier 0.37 eV, hole barrier 1.37 eV, dipole −0.64 eV and work of separation 0.27 J/m², with a bare work function of 4.87 eV for Mo₅Si₃ and Si–Br nearest across (its joined cell's furthest atom, of Si, moved 0.14 Å)"], "bonding": "shortest distance across 2.69 Å (Mo–Br, the film's atom first); contacts within 1.17 times their covalent radii and 0.7 Å of both atoms' shortest: Mo–Br 6.0 per nm² at 2.69–2.78 Å", "magnetism": ["bulk CrSBr is ferromagnetic, with 3.1 µB on Cr and 3.0 µB for each formula unit, which came lowest from 7 collinear starts in VASP's r²SCAN before it was relaxed, though another nearly ties with it; longer and non-collinear orders weren't tried, and the real crystal's may differ", "in our DFT code's spheres, which differ from VASP's, its magnetic atoms nearest the interface have 3.0 µB on Cr, against 2.8 µB on Cr at the bare face; inside the slab they have 2.8 µB on Cr", "CrSBr's spin–orbit shifts are for one arbitrary direction of its spins", "with spins started as in the bulk, the joined cell has 73.2 µB, and its parts 72.0"], "moments_of_the_structures_atoms_bohr_magnetons": [-0.0, 2.78, -0.11, -0.11, 2.78, -0.0, -0.0, 2.78, -0.11, -0.11, 2.78, -0.0, -0.01, 2.86, -0.14, -0.1, 2.95, -0.0, -0.0, 2.78, -0.11, -0.11, 2.78, -0.0, -0.0, 2.78, -0.11, -0.11, 2.78, -0.0, -0.01, 2.86, -0.12, -0.1, 2.95, -0.0, -0.0, 2.78, -0.11, -0.11, 2.78, -0.0, -0.0, 2.78, -0.11, -0.11, 2.78, -0.0, -0.01, 2.86, -0.14, -0.1, 2.95, -0.0, -0.0, 2.78, -0.11, -0.11, 2.78, -0.0, -0.0, 2.78, -0.11, -0.11, 2.78, -0.0, -0.01, 2.86, -0.12, -0.1, 2.95, -0.0, 0.0, 0.0, -0.0, -0.0, 0.0, -0.0, -0.0, -0.0, -0.0, -0.0, -0.0, 0.0, -0.0, -0.0, -0.0, -0.0, 0.0, -0.0, 0.0, 0.0, -0.0, 0.0, 0.0, 0.0, 0.0, 0.0, 0.0, 0.0, -0.0, -0.0, -0.01, -0.0, 0.0, -0.0, -0.0, -0.0, 0.0, -0.0, -0.0, -0.0, -0.0, -0.0, -0.0, -0.0, 0.0, -0.0, -0.0, -0.0, 0.0, -0.0, 0.0, 0.0, 0.0, 0.0, 0.0, 0.0, 0.0, 0.0, 0.0, -0.01, -0.01, -0.0, -0.0, -0.0], "structure": {"cell_A": [[-7.051, 0.0, 0.0], [-3.525, -9.492, 0.0], [0.0, 0.0, 50.4]], "symbols": "Br Cr S S Cr Br Br Cr S S Cr Br Br Cr S S Cr Br Br Cr S S Cr Br Br Cr S S Cr Br Br Cr S S Cr Br Br Cr S S Cr Br Br Cr S S Cr Br Br Cr S S Cr Br Br Cr S S Cr Br Br Cr S S Cr Br Br Cr S S Cr Br Si Si Mo Mo Si Mo Mo Mo Mo Si Si Mo Mo Si Mo Mo Si Si Mo Mo Si Mo Mo Mo Mo Si Si Mo Mo Si Mo Mo Si Si Mo Mo Si Mo Mo Mo Mo Si Si Mo Mo Si Mo Mo Si Si Mo Mo Si Mo Mo Mo Mo Si Si Mo Mo Si Mo Mo", "substrate_atoms": 72, "positions_from_the_learned_potential_A": [[-7.05, -2.37, 6.86], [-5.29, -2.37, 8.63], [-5.29, -4.75, 9.04], [-7.05, -2.37, 10.25], [-7.05, -4.75, 10.65], [-5.29, -4.75, 12.43], [-7.05, -2.37, 14.83], [-5.29, -2.37, 16.61], [-5.29, -4.75, 17.01], [-7.05, -2.37, 18.22], [-7.05, -4.75, 18.62], [-5.29, -4.75, 20.4], [-7.05, -2.37, 22.8], [-5.29, -2.37, 24.58], [-5.29, -4.75, 24.98], [-7.05, -2.37, 26.19], [-7.05, -4.75, 26.6], [-5.29, -4.75, 28.37], [-3.53, -2.37, 6.86], [-1.76, -2.37, 8.63], [-1.76, -4.75, 9.04], [-3.53, -2.37, 10.25], [-3.53, -4.75, 10.65], [-1.76, -4.75, 12.43], [-3.53, -2.37, 14.83], [-1.76, -2.37, 16.61], [-1.76, -4.75, 17.01], [-3.53, -2.37, 18.22], [-3.53, -4.75, 18.62], [-1.76, -4.75, 20.4], [-3.53, -2.37, 22.8], [-1.76, -2.37, 24.58], [-1.76, -4.75, 24.98], [-3.53, -2.37, 26.19], [-3.53, -4.75, 26.6], [-1.76, -4.75, 28.37], [-7.05, -7.12, 6.86], [-5.29, -7.12, 8.63], [-1.76, 0.0, 9.04], [-7.05, -7.12, 10.25], [-3.53, 0.0, 10.65], [-1.76, 0.0, 12.43], [-7.05, -7.12, 14.83], [-5.29, -7.12, 16.61], [-1.76, 0.0, 17.01], [-7.05, -7.12, 18.22], [-3.53, 0.0, 18.62], [-1.76, 0.0, 20.4], [-7.05, -7.12, 22.8], [-5.29, -7.12, 24.58], [-1.76, 0.0, 24.98], [-7.05, -7.12, 26.19], [-3.53, 0.0, 26.6], [-1.76, 0.0, 28.37], [-3.53, -7.12, 6.86], [-8.81, -7.12, 8.63], [-5.29, 0.0, 9.04], [-3.53, -7.12, 10.25], [0.0, 0.0, 10.65], [-5.29, 0.0, 12.43], [-3.53, -7.12, 14.83], [-8.81, -7.12, 16.61], [-5.29, 0.0, 17.01], [-3.53, -7.12, 18.22], [0.0, 0.0, 18.62], [-5.29, 0.0, 20.4], [-3.53, -7.12, 22.8], [-8.81, -7.12, 24.58], [-5.29, 0.0, 24.98], [-3.53, -7.12, 26.19], [0.0, 0.0, 26.6], [-5.29, 0.0, 28.37], [-6.17, -0.01, 43.54], [-8.82, -7.13, 43.53], [-6.52, -6.65, 42.5], [-4.07, -7.61, 42.5], [-2.65, -0.01, 42.51], [-0.5, -0.83, 41.53], [-8.33, -8.67, 41.53], [-5.73, -8.32, 40.12], [-4.85, -5.93, 40.13], [-7.38, -6.34, 40.14], [-3.21, -7.91, 40.14], [-8.36, -8.65, 38.75], [-0.47, -0.84, 38.75], [-2.65, -0.01, 37.88], [-4.07, -7.6, 37.75], [-6.52, -6.65, 37.75], [-8.82, -7.12, 36.73], [-6.17, -0.0, 36.73], [-7.41, -9.02, 35.72], [-1.43, -0.49, 35.71], [-5.3, -7.12, 35.63], [-3.12, -7.97, 34.69], [-7.47, -6.27, 34.69], [-4.85, -5.96, 33.36], [-5.74, -8.28, 33.36], [-8.25, -8.7, 33.37], [-0.59, -0.75, 33.32], [-7.47, -6.28, 31.99], [-3.11, -7.95, 31.99], [-5.29, -7.12, 31.01], [-1.62, -0.38, 31.09], [-7.49, -9.06, 31.11], [-7.93, -4.75, 43.54], [-7.05, -2.38, 43.53], [-4.76, -1.9, 42.5], [-2.3, -2.86, 42.5], [-4.41, -4.75, 42.51], [-2.26, -5.58, 41.53], [-6.57, -3.93, 41.53], [-3.97, -3.57, 40.12], [-3.09, -1.19, 40.13], [-5.62, -1.59, 40.14], [-1.45, -3.16, 40.14], [-6.59, -3.91, 38.75], [-2.23, -5.59, 38.75], [-4.41, -4.75, 37.88], [-2.31, -2.85, 37.75], [-4.75, -1.9, 37.75], [-7.06, -2.37, 36.73], [-7.94, -4.75, 36.73], [-5.63, -4.27, 35.71], [-3.18, -5.22, 35.72], [-3.53, -2.38, 35.62], [-1.34, -3.21, 34.67], [-5.72, -1.54, 34.67], [-3.11, -1.2, 33.35], [-3.95, -3.55, 33.35], [-6.47, -4.0, 33.33], [-2.34, -5.55, 33.37], [-5.73, -1.61, 32.01], [-1.33, -3.14, 32.01], [-3.53, -2.38, 30.97], [-3.1, -5.19, 31.11], [-5.44, -4.37, 31.09]], "relaxed_positions_A": [[-7.05, -2.37, 6.86], [-5.29, -2.37, 8.63], [-5.29, -4.75, 9.04], [-7.05, -2.37, 10.25], [-7.05, -4.75, 10.65], [-5.29, -4.75, 12.43], [-7.05, -2.37, 14.83], [-5.29, -2.37, 16.61], [-5.29, -4.75, 17.01], [-7.05, -2.37, 18.22], [-7.05, -4.75, 18.62], [-5.29, -4.75, 20.4], [-7.05, -2.37, 22.8], [-5.29, -2.38, 24.59], [-5.31, -4.75, 24.98], [-7.05, -2.37, 26.22], [-7.11, -4.75, 26.53], [-5.4, -4.64, 28.38], [-3.53, -2.37, 6.86], [-1.76, -2.37, 8.63], [-1.76, -4.75, 9.04], [-3.53, -2.37, 10.25], [-3.53, -4.75, 10.65], [-1.76, -4.75, 12.43], [-3.53, -2.37, 14.83], [-1.76, -2.37, 16.61], [-1.76, -4.75, 17.01], [-3.53, -2.37, 18.22], [-3.53, -4.75, 18.62], [-1.76, -4.75, 20.4], [-3.53, -2.37, 22.8], [-1.77, -2.37, 24.59], [-1.81, -4.75, 24.96], [-3.53, -2.37, 26.24], [-3.55, -4.75, 26.57], [-1.88, -4.86, 28.55], [-7.05, -7.12, 6.86], [-5.29, -7.12, 8.63], [-1.76, 0.0, 9.04], [-7.05, -7.12, 10.25], [-3.53, 0.0, 10.65], [-1.76, 0.0, 12.43], [-7.05, -7.12, 14.83], [-5.29, -7.12, 16.61], [-1.76, 0.0, 17.01], [-7.05, -7.12, 18.22], [-3.53, 0.0, 18.62], [-1.76, 0.0, 20.4], [-7.05, -7.12, 22.8], [-5.29, -7.12, 24.59], [-1.74, -0.0, 24.98], [-7.05, -7.12, 26.23], [-3.5, 0.0, 26.57], [-1.65, -0.11, 28.38], [-3.53, -7.12, 6.86], [-8.81, -7.12, 8.63], [-5.29, 0.0, 9.04], [-3.53, -7.12, 10.25], [0.0, 0.0, 10.65], [-5.29, 0.0, 12.43], [-3.53, -7.12, 14.83], [-8.81, -7.12, 16.61], [-5.29, 0.0, 17.01], [-3.53, -7.12, 18.22], [0.0, 0.0, 18.62], [-5.29, 0.0, 20.4], [-3.53, -7.12, 22.8], [-8.81, -7.12, 24.59], [-5.24, 0.0, 24.96], [-3.53, -7.12, 26.23], [0.06, -0.0, 26.53], [-5.17, 0.11, 28.55], [-6.17, -0.01, 43.52], [-8.82, -7.13, 43.51], [-6.52, -6.65, 42.47], [-4.07, -7.61, 42.47], [-2.65, -0.01, 42.49], [-0.5, -0.83, 41.51], [-8.33, -8.67, 41.5], [-5.73, -8.32, 40.1], [-4.85, -5.93, 40.1], [-7.38, -6.34, 40.12], [-3.21, -7.91, 40.11], [-8.36, -8.65, 38.73], [-0.47, -0.84, 38.73], [-2.65, -0.01, 37.85], [-4.07, -7.6, 37.73], [-6.52, -6.65, 37.73], [-8.82, -7.12, 36.71], [-6.17, -0.0, 36.71], [-7.41, -9.02, 35.72], [-1.42, -0.49, 35.67], [-5.29, -7.12, 35.58], [-3.11, -7.96, 34.64], [-7.47, -6.28, 34.64], [-4.85, -5.96, 33.32], [-5.73, -8.28, 33.32], [-8.23, -8.69, 33.34], [-0.58, -0.75, 33.26], [-7.5, -6.26, 31.94], [-3.09, -7.98, 31.94], [-5.29, -7.12, 30.98], [-1.68, -0.39, 31.05], [-7.5, -9.05, 31.04], [-7.93, -4.75, 43.52], [-7.05, -2.38, 43.51], [-4.76, -1.9, 42.47], [-2.3, -2.86, 42.47], [-4.41, -4.75, 42.49], [-2.26, -5.58, 41.51], [-6.57, -3.93, 41.5], [-3.97, -3.57, 40.1], [-3.09, -1.18, 40.1], [-5.62, -1.59, 40.12], [-1.45, -3.16, 40.11], [-6.59, -3.91, 38.73], [-2.23, -5.59, 38.73], [-4.41, -4.75, 37.85], [-2.31, -2.85, 37.73], [-4.75, -1.9, 37.73], [-7.06, -2.37, 36.71], [-7.94, -4.75, 36.71], [-5.64, -4.26, 35.67], [-3.18, -5.22, 35.72], [-3.53, -2.37, 35.58], [-1.33, -3.21, 34.64], [-5.73, -1.54, 34.64], [-3.11, -1.2, 33.32], [-3.95, -3.55, 33.32], [-6.48, -4.0, 33.26], [-2.36, -5.55, 33.34], [-5.7, -1.62, 32.0], [-1.36, -3.13, 32.0], [-3.53, -2.37, 30.93], [-3.09, -5.19, 31.04], [-5.38, -4.36, 31.05]], "largest_force_eV_per_A": 0.054}, "notes_on_the_results": {"warnings": ["Real CrSBr is an antiferromagnet, whose ferromagnetic layers alternate in direction."]}, "run_times": ["structure search with the learned potential PET-MAD and D3 (136 atoms): 234 s on 16 vCPUs (AMD EPYC).", "r²SCAN+rVV10 potentials and edges of a bulk crystal in our DFT code (6 atoms): 9 s on 16 vCPUs (AMD EPYC).", "HSE06 band edges of a bulk crystal in our DFT code (6 atoms): 20 s on 16 vCPUs (Intel Xeon).", "r²SCAN+rVV10 relaxation of a slab in our DFT code, 7 runs (64 to 136 atoms): 52 to 1,976 s each on 16 vCPUs (AMD EPYC).", "r²SCAN+rVV10 single point of a slab in our DFT code, 3 runs (136 atoms): 429 to 928 s each on 60 vCPUs (AMD EPYC, Intel Xeon).", "r²SCAN+rVV10 single point of a slab in our DFT code, 4 runs (64 to 72 atoms): 61 to 132 s each on 16 vCPUs (AMD EPYC, Intel Xeon)."]}